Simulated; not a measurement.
{"reaction": "WO(NH2)3F + NH3 → WO(NH2)4 + HF", "what": "Protolysis in the gas: the NH2 of NH3 takes the place of F on W, and that leaves with its H.", "about": "One reaction of two uncharged molecules in the gas. The first is a precursor for atomic layer or chemical vapour deposition, a fragment of one or the product of its earlier exchanges, and the other a co-reactant, etchant, by-product or radical that it may meet. Such reactions run where doses overlap, and are only analogues of those on a surface. The reaction was listed by rule, so the same pair may react faster in another way, and its molecules may never have been made. Each is taken as a monomer, though some, such as BH3 and many of Al's, dimerise. Formulas show which atoms are joined, and no multiple bonds.", "method": {"program": "PySCF 2.15.1, in Gaussian basis sets with density fitting. Elements beyond Kr have scalar-relativistic core potentials, and lighter ones no relativity.", "search": "The learned potential OrbMol-v2 searched each molecule's shapes, conformers and spins. It sought the path from random guesses with the bonds half made, and by drawing the free molecules together, and followed each saddle down on both sides. Isomers of one complex are taken to interconvert freely.", "structures": "The lowest few forms of each molecule and the lowest path's saddles were relaxed in ωB97X-D3(BJ), in def2-TZVP with def2-SVP on C and H. So were that path's intermediates, and the reactants' complex and the deepest one where the potential binds them by over 34 kJ/mol, in one whole spin. That functional also gave the harmonic vibrations (by finite differences), the dipoles, the Mayer bond orders and the Hirshfeld charges, whose free atoms are spherical, spin-restricted Hartree–Fock ones.", "energies": "Single points on those structures in def2-TZVPD, with no counterpoise correction. ωB97M-V is the main method, and each molecule has the spin that is lowest in it. Open shells are unrestricted, and so is a singlet saddle, pair's complex or molecule with a partly filled d shell, where ωB97X-D3(BJ) finds that lower. Those states were tested for stability only in that functional, from which the others start. The d⁰ molecules of Cr, Ru and Os were tested too, unless a doubt says otherwise, but are taken as open shells only where all four functionals prefer that by 8 kJ/mol or more, since exact exchange favours it. Other singlet molecules are restricted and untested. r²SCAN has no exact exchange, and usually puts barriers too low. Spin–orbit coupling is left out, but for the levels of free O, OH and halogen atoms, which are from separate first-order PBE0 runs in our DFT code.", "CCSD(T)": "On restricted Hartree–Fock orbitals with a frozen core, in def2-TZVPP, plus MP2's change on going to def2-QZVPP. It isn't extrapolated to a complete basis. Transition metals' outer s and p shells, and the d shells of Ga to Br and In to I, are correlated in these valence bases with no counterpoise correction, which overbinds their saddles and complexes (by up to 26 kJ/mol, or 39%, in a few tests in MP2).", "thermal_terms": "Ideal gases at 1 bar, of rigid rotors with unscaled harmonic vibrations, each in one conformer. The entropy of modes under about 100 cm⁻¹ is damped by Grimme's formula. All the methods share these terms.", "rates": "Transition-state theory from the free reactants over each saddle, with Eckart's tunnelling. That is in series with their meeting, as hard spheres 5 Å across, and with the products' parting, by detailed balance with such a meeting (or for a single product, with its falling apart at kT/h). They're forward rates, in the limit of high pressure, with any complex in a steady state. An error of 10 kJ/mol changes one eightfold at 300 °C. The shared entropies' error can be tenfold too, and isn't in the spread."}, "known_errors": ["Against measurements on small molecules, ωB97M-V missed three of our five marks. Its reaction enthalpies are off by 7 kJ/mol on average (8%) in 27 cases with no transition metal, which passed, and by 20 (24%) in 14 with one, which missed. Its 16 rates of abstraction are off threefold on average, which passed. Its 12 other rates are off twentyfold, and their changes between like cases by 106%, which missed. The worst are its only two of transition metals: Ti(NMe2)4 with NH3 is ten million times too slow, for no known reason, and Fe(CO)4 with H2, which changes spin, 20,000 times too fast. Its 20 activation energies are off by 7 kJ/mol (42%), which missed. In that order CCSD(T), which lacks that Ti case, is off by 6%, 16%, elevenfold, eightfold and 21%. Four more cases have no calculated rate. Nearly all the rates are of silanes and germanes, and none is of Mo, W, Ru, Rh or Ir, nor of an exchange between centres, a silylation, an addition to an oxo or a transfer of O.", "In 47 random cases with a rate, most of them small, a separate search from other random starts gave one over ten times higher in 1 (2%), by 300,000 times, and over ten times lower in 2.", "DFT refines only the potential's lowest saddle for a stage, unless that fails. "], "molecules": {"WO(NH2)3F": {"spin": "singlet", "reacting_bonds": ["W–F 1.97 Å, order 0.73"], "charges_e": ["W +0.78"], "dipole_D": 0.17, "symmetry_number": 3}, "NH3": {"spin": "singlet", "reacting_bonds": ["H–N 1.01 Å, order 1.00"], "dipole_D": 1.7, "symmetry_number": 3}, "WO(NH2)4": {"spin": "singlet", "reacting_bonds": ["W–N 1.98 Å, order 1.19"], "charges_e": ["W +0.76"], "dipole_D": 2.39, "symmetry_number": 2}, "HF": {"spin": "singlet", "reacting_bonds": ["H–F 0.93 Å, order 0.97"], "dipole_D": 1.9, "symmetry_number": 1}}, "reaction_enthalpy_at_298_K_kJ_mol": {"ωB97M-V": 118.5, "PW6B95-D3(BJ)": 115.8, "PBE0-D3(BJ)": 109.5, "r²SCAN-D4": 119.5, "CCSD(T)": 108.9, "range": "10.6 kJ/mol, 9% of their mean size", "signs": "agree"}, "of_which_zero_point_kJ_mol": -4.7, "reaction_entropy_at_298_K_J_mol_K": -2.1, "ωB97M-V_reaction_free_energy_at_1_bar_kJ_mol": {"100 °C": 119.3, "200 °C": 119.3, "300 °C": 119.0, "400 °C": 118.6}, "paths": [{"whole_spin": "singlet", "tries": 200, "path": "The lowest found. A lower one may exist.", "stages": [{"saddle_between": "the reactants' complex and the products' complex, by descents in DFT", "imaginary_mode_cm-1": "72i", "enthalpy_over_the_free_reactants_at_298_K_kJ_mol": {"ωB97M-V": 77.3, "PW6B95-D3(BJ)": 75.5, "PBE0-D3(BJ)": 62.8, "r²SCAN-D4": 67.1, "CCSD(T)": 73.3, "range": "14.5 kJ/mol, 20% of their mean size", "signs": "agree"}, "of_which_zero_point_kJ_mol": 2.7, "entropy_at_298_K_J_mol_K": -145.0, "parting": ["W–F 2.92 Å, order 0.18", "H–N 1.50 Å, order 0.27"], "forming": ["W–N 2.09 Å, order 0.80", "H–F 1.02 Å, order 0.72"], "charge_on_the_first_reactants_atoms_e": -0.03, "structure_Å": "W 0.00 0.00 0.00; F -0.17 -2.60 -1.32; N -1.32 -0.83 1.21; H -1.06 -1.41 1.99; H -2.31 -0.84 1.03; N -1.47 0.28 -1.27; H -1.90 -0.45 -1.82; H -1.85 1.19 -1.48; N 1.38 -1.03 0.93; H 1.52 -2.03 0.84; H 2.07 -0.61 1.54; O 0.35 1.58 0.49; N 1.09 -0.51 -1.71; H 0.86 -0.02 -2.57; H 0.43 -1.86 -1.66; H 2.10 -0.59 -1.61"}], "lowest_complexes_found": [{"what": "the reactants' complex", "enthalpy_over_the_free_reactants_at_298_K_kJ_mol": {"ωB97M-V": -19.1, "PW6B95-D3(BJ)": -21.8, "PBE0-D3(BJ)": -24.4, "r²SCAN-D4": -27.4, "range": "8.3 kJ/mol, 36% of their mean size", "signs": "agree"}, "entropy_at_298_K_J_mol_K": -134.2, "parting": ["W–F 1.99 Å, order 0.75", "H–N 1.01 Å, order 0.96"], "forming": ["W–N 2.35 Å, order 0.37", "H–F 2.28 Å, order 0.00"], "charge_on_the_first_reactants_atoms_e": -0.23}]}], "rates": {"°C": [100, 200, 300, 400], "log10_rate_constant_cm3_per_molecule_and_s": {"ωB97M-V": [-26.0, -22.7, -20.9, -19.7], "PW6B95-D3(BJ)": [-25.7, -22.5, -20.7, -19.5], "PBE0-D3(BJ)": [-24.7, -21.5, -19.7, -18.6], "r²SCAN-D4": [-26.1, -22.5, -20.3, -19.0], "CCSD(T)": [-24.8, -22.1, -20.5, -19.4], "range": [1.4, 1.2, 1.2, 1.1]}, "ωB97M-V_log10_chance_per_collision": [-16.8, -13.5, -11.7, -10.5], "ωB97M-V_limited_at_300_°C_by": "a saddle", "ωB97M-V_tunnelling_factor_at_the_highest_saddle": [1.0, 1.0, 1.0, 1.0]}, "run_times": ["search over shapes, conformers and spins, with the learned potential OrbMol-v2, 4 runs (2 to 14 atoms): 12 to 40 s each on 4 vCPUs (AMD EPYC, Intel Xeon).", "ωB97X-D3(BJ) relaxations and vibrations, and single points in four functionals, in PySCF, 2 runs (12 to 14 atoms): 1,202 to 1,232 s each on 8 vCPUs (AMD EPYC, Intel Xeon).", "ωB97X-D3(BJ) relaxations and vibrations, and single points in four functionals, in PySCF, 2 runs (2 to 4 atoms): 10 to 16 s each on 4 vCPUs (AMD EPYC).", "search for a reaction's path, with the learned potential OrbMol-v2, 2 runs (16 atoms): 418 to 628 s each on 16 vCPUs (AMD EPYC, Intel Xeon).", "ωB97X-D3(BJ) saddle search and vibrations, and single points in four functionals, in PySCF (16 atoms): 3,261 s on 8 vCPUs (AMD EPYC).", "ωB97X-D3(BJ) relaxation of a complex, its vibrations, and single points in four functionals, in PySCF (16 atoms): 1,809 s on 8 vCPUs (AMD EPYC).", "CCSD(T) in a triple-zeta basis, and MP2 in that and a quadruple-zeta one, in PySCF (16 atoms): 4,580 s on 32 vCPUs (Intel Xeon).", "CCSD(T) in a triple-zeta basis, and MP2 in that and a quadruple-zeta one, in PySCF, 2 runs (12 to 14 atoms): 1,062 to 1,323 s each on 16 vCPUs (AMD EPYC, Intel Xeon).", "CCSD(T) in a triple-zeta basis, and MP2 in that and a quadruple-zeta one, in PySCF, 2 runs (2 to 4 atoms): 4 to 8 s each on 4 vCPUs (AMD EPYC)."]}